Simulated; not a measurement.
{"formula": "FeZr6N4", "space_group": "Cmcm", "property": "orbital make-up of the electronic states", "method": {"name": "r²SCAN, with Löwdin's projections of the states", "program": "our DFT code", "known_error": "In our tests on 61 crystals, our DFT code and VASP agreed within 0.05 eV on a centre and 1 point on a share nine times in ten, but another choice of orbitals often changes a share by 10 to 60% of itself, and typically moves a centre by 0.1 eV, or by 0.3 for an early metal's d and 0.7 for a metal's p."}, "notes": ["Our DFT code projects the states on free atoms' orbitals, made orthogonal by Löwdin's method, and our own script averages over energy, so counts and shares are approximate.", "A shell's centre is the mean energy of the middle 80% of its filled states, over all its element's atoms, and its marks are the means around their 10% and 90% points. Its count includes its share of the bonds, so a formally empty shell has one too.", "What a shell has below the lowest energy that is counted, as in the 2s bands of N, O and F, is left out, so its count can be short.", "Energies are from the Fermi level, and states are counted down to −12 eV. A shell may have gaps between its marks, so its centre is a mean and needn't be a level. Weight in a distant band can pull a mark far out, and the centre too.", "Densities of states are of both spins, and are converged to about 5%, except beside narrow peaks and in dips. Those at the Fermi level are averaged over about 0.1 eV, so beside a steep edge they take in its tail.", "The rest of the states lies in shells that aren't named, such as most elements' outer s, or in no orbital, as between the atoms. Most metals' empty p shells aren't projected on, so their neighbours' counts and shares take in part of that weight.", "The remaining notes are on the crystal's structure and ground state.", "r²SCAN can give a metal moments that are too large, or that the real one lacks, and can choose the wrong order."], "structure": {"cell": {"a": 3.275, "b": 10.957, "c": 17.116}, "sites": [["Fe", "4c", 0, 0.163, 0.25], ["Zr", "4a", 0, 0, 0], ["Zr", "4c", 0, 0.8407, 0.25], ["Zr", "8f", 0, 0.2741, 0.0819], ["Zr", "8f", 0, 0.4572, 0.6553], ["N", "8f", 0, 0.094, 0.6197], ["N", "8f", 0, 0.362, 0.5385]], "relaxed_in": "r²SCAN", "starting_structure": "a guess, made by putting other elements into a known structure and scaling its cell"}, "values": {"filled_shells": {"Fe 3d": {"electrons_per_atom": 6.8, "centre_eV": -2.0, "lower_mark_eV": -3.0, "upper_mark_eV": -0.7}, "Zr 4d": {"electrons_per_atom": 2.7, "centre_eV": -3.03, "lower_mark_eV": -5.9, "upper_mark_eV": -0.6}, "N 2p": {"electrons_per_atom": 4.1, "centre_eV": -5.07, "lower_mark_eV": -6.3, "upper_mark_eV": -3.5}}, "states_at_the_fermi_level_per_eV_per_atom": 0.38, "mean_states_per_eV_per_atom_in_ranges_from_the_fermi_level": {"−1.5 to 0 eV": 0.52, "−0.3 to 0 eV": 0.37, "0 to 0.3 eV": 0.41, "0 to 1.5 eV": 0.48}, "shares_at_the_fermi_level_percent": {"Zr 4d": 64, "Fe 3d": 17, "N 2p": 9, "the rest": 9}, "states_at_the_fermi_level_per_eV_per_atom_of_its_element": {"Fe 3d": 0.73, "Zr 4d": 0.45, "N 2p": 0.096}}, "ground_state": {"method": "r²SCAN", "program": "our DFT code", "energy_above_hull_meV_per_atom": 26, "magnetic_order": "antiferromagnetic"}, "notes_on_the_results": {"notes": ["Within 1.5 eV of the Fermi level the density of states, per eV and atom and averaged over about 0.1 eV, is highest (0.68) at −1.10 eV. Within 1.5 eV of the Fermi level it is lowest (0.37) at −0.15 eV."]}, "run_times": {"this_property": ["Our DFT code, r²SCAN single point with density of states (44 atoms, 132 k-points, 480-point k-mesh for the density of states, spin-polarised): 9.7 min on 16 vCPUs (Intel Xeon)."]}}